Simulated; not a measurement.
{"material": "amorphous Si₉₁Ti₉ oxide", "family": "silicate, aluminate and oxynitride glasses", "design": {"Al": 0, "Mg": 0, "Sr": 0, "La": 0, "Y": 0, "Sc": 0, "Ta": 0, "Ti": 9, "nitrogen": 0}, "nominal_atomic_percent": {"Si": 30.33, "Ti": 3.0, "O": 66.67}, "method": "One small cell of this glass, which a learned potential quenched from the melt. r²SCAN in the DFT code relaxed the atoms without spin, in a cell whose volume the potential had set, and HSE06 was run on the result. A gap lies between a cell's highest filled and lowest empty levels at Γ, so tail and defect states count. The formation energy is from the elements' crystals and O₂ and N₂ molecules, with no correction. The quench is many orders of magnitude faster than any real melt's, and the glass has no hydrogen or pores, so a deposited film may be denser or lighter. This composition may crystallise or unmix when it is really melted.", "check_against_measurements": "None of these values has been checked against measurements.", "atoms_in_the_cell": {"O": 54, "Si": 24, "Ti": 3}, "shows_crystalline_order": false, "formation_energy_ev_per_atom": -2.899, "r2scan_gap_ev": 4.23, "hse06_gap_ev": 5.615, "relaxation": {"converged": true, "steps": 6, "energy_change_ev": -0.101, "largest_force_left_ev_per_angstrom": 0.039}, "structure_from_the_learned_potential": {"cubic_cell_side_angstrom": 10.748, "positions_angstrom": {"O": [[6.869, 10.105, 9.031], [9.055, 8.642, 9.986], [6.678, 5.851, 6.303], [3.679, 1.761, 1.595], [8.817, 2.132, 6.518], [2.527, 10.701, 6.275], [1.274, 2.648, 2.073], [1.282, 5.913, 5.95], [0.905, 7.919, 10.038], [7.99, 10.425, 0.616], [7.989, 4.429, 10.365], [5.109, 4.568, 7.866], [2.477, 1.217, 3.968], [6.515, 8.237, 0.128], [8.68, 4.824, 2.145], [5.957, 8.277, 4.935], [8.589, 6.526, 4.157], [10.595, 1.499, 8.268], [1.685, 0.032, 1.78], [5.228, 10.686, 4.093], [5.716, 5.975, 3.619], [3.224, 6.221, 8.934], [7.269, 9.811, 3.234], [5.078, 8.478, 2.361], [1.807, 3.828, 4.948], [3.917, 3.854, 9.938], [0.088, 3.689, 6.948], [4.452, 4.601, 5.35], [2.277, 4.735, 0.893], [0.138, 5.406, 3.525], [4.61, 0.49, 8.047], [10.483, 0.489, 10.526], [3.156, 8.96, 8.12], [5.878, 3.105, 0.584], [6.586, 3.285, 5.991], [2.556, 4.052, 7.623], [10.498, 4.136, 0.397], [4.319, 4.064, 2.638], [8.803, 3.909, 4.567], [8.46, 2.13, 0.522], [0.41, 1.315, 5.687], [9.626, 6.543, 0.445], [6.259, 1.325, 2.179], [5.16, 0.624, 10.594], [6.774, 2.042, 9.168], [4.958, 6.208, 0.862], [10.642, 8.777, 1.586], [9.854, 0.45, 2.266], [2.88, 5.956, 3.724], [2.06, 0.368, 8.924], [1.457, 2.505, 10.225], [3.799, 8.364, 0.063], [7.579, 1.546, 4.359], [0.754, 10.018, 4.058]], "Si": [[9.211, 0.719, 0.787], [1.474, 4.351, 6.489], [10.38, 2.135, 6.826], [5.699, 4.551, 6.392], [5.115, 7.833, 0.855], [5.855, 0.648, 9.116], [3.681, 4.689, 8.598], [9.181, 5.013, 0.615], [3.114, 10.555, 7.802], [7.303, 2.942, 10.46], [10.267, 8.004, 0.162], [5.178, 1.663, 1.068], [1.512, 5.362, 4.386], [1.558, 0.381, 5.019], [6.659, 0.573, 3.514], [1.197, 3.544, 0.712], [0.337, 10.117, 2.448], [9.267, 5.146, 3.611], [5.769, 9.196, 3.629], [4.324, 5.145, 3.824], [0.805, 1.211, 9.517], [7.592, 9.308, 10.28], [7.946, 2.756, 5.335], [2.304, 1.425, 2.375]], "Ti": [[6.877, 6.731, 4.762], [4.129, 4.588, 0.87], [2.673, 7.866, 9.476]]}}, "structure_relaxed_by_dft": {"cubic_cell_side_angstrom": 10.748, "positions_angstrom": {"O": [[6.878, 10.076, 9.035], [9.049, 8.612, 9.994], [6.664, 5.799, 6.212], [3.705, 1.734, 1.597], [8.813, 2.119, 6.545], [2.531, 10.711, 6.275], [1.308, 2.646, 2.032], [1.253, 5.919, 5.956], [0.908, 7.935, 10.065], [8.03, 10.435, 0.606], [7.994, 4.424, 10.35], [5.086, 4.625, 7.823], [2.473, 1.233, 3.962], [6.515, 8.282, 0.191], [8.693, 4.755, 2.137], [5.967, 8.289, 4.941], [8.552, 6.513, 4.086], [10.6, 1.474, 8.265], [1.697, 0.022, 1.784], [5.224, 10.701, 4.116], [5.656, 5.985, 3.612], [3.231, 6.239, 8.996], [7.253, 9.825, 3.235], [5.04, 8.513, 2.391], [1.788, 3.828, 4.982], [3.971, 3.863, 9.916], [0.073, 3.687, 6.968], [4.438, 4.528, 5.3], [2.27, 4.761, 0.847], [0.119, 5.375, 3.539], [4.625, 0.465, 8.06], [10.523, 0.502, 10.539], [3.14, 8.946, 8.108], [5.899, 3.088, 0.57], [6.559, 3.222, 6.036], [2.527, 4.105, 7.65], [10.507, 4.109, 0.371], [4.302, 4.066, 2.585], [8.767, 3.922, 4.598], [8.497, 2.14, 0.513], [0.419, 1.338, 5.679], [9.647, 6.524, 0.48], [6.282, 1.331, 2.201], [5.212, 0.594, 10.619], [6.801, 2.017, 9.161], [4.912, 6.268, 0.877], [10.62, 8.796, 1.594], [9.877, 0.477, 2.268], [2.841, 5.921, 3.716], [2.08, 0.36, 8.931], [1.485, 2.52, 10.179], [3.803, 8.43, 0.052], [7.59, 1.528, 4.384], [0.755, 10.029, 4.064]], "Si": [[9.244, 0.727, 0.785], [1.445, 4.37, 6.505], [10.381, 2.134, 6.837], [5.674, 4.521, 6.35], [5.094, 7.893, 0.88], [5.873, 0.621, 9.13], [3.679, 4.724, 8.6], [9.19, 4.985, 0.614], [3.118, 10.542, 7.803], [7.32, 2.929, 10.451], [10.269, 7.995, 0.172], [5.212, 1.656, 1.081], [1.485, 5.345, 4.405], [1.561, 0.403, 5.019], [6.656, 0.576, 3.54], [1.216, 3.537, 0.672], [0.344, 10.125, 2.452], [9.246, 5.131, 3.609], [5.767, 9.216, 3.653], [4.285, 5.118, 3.798], [0.825, 1.207, 9.507], [7.605, 9.305, 10.294], [7.942, 2.75, 5.362], [2.319, 1.415, 2.365]], "Ti": [[6.855, 6.727, 4.717], [4.104, 4.651, 0.833], [2.671, 7.887, 9.497]]}}, "run_times": ["a learned potential's quench at 7 K/ps in LAMMPS, 4 melts to a run, 4 runs (399 atoms): 3,590 to 3,691 s each on 4 vCPUs (AMD EPYC).", "a learned potential's quench of 6 small cells in LAMMPS (81 atoms): 178 s on 4 vCPUs (AMD EPYC).", "r²SCAN relaxation, 6 runs (81 atoms): 25 to 143 s each on 16 vCPUs (AMD EPYC, Intel Xeon).", "r²SCAN single point, 6 runs (81 atoms): 7 to 16 s each on 16 vCPUs (AMD EPYC, Intel Xeon).", "HSE06 single point, 6 runs (81 atoms): 17 to 25 s each on 16 vCPUs (AMD EPYC, Intel Xeon)."]}